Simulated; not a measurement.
{"film": "amorphous In–Ga–Zn oxide (In:Ga:Zn = 1:4:1)", "defect": "one added Cl", "series": "Added Cl atoms in amorphous In–Ga–Zn oxide (In:Ga:Zn = 1:4:1), from site to site", "method": "Plane-wave PAW DFT in our DFT code, at the one k-point (¼, ¼, ¼) and at the film's own fixed lattice. r²SCAN found the structures, with the middle of a smooth cutoff at 330 eV in the searches and then at 540 eV. HSE06, DD-PBE0 and HISS are single points at those structures, at 510 eV. DD-PBE0 has 1/ε∞ = 0.294 of exact exchange, by the film's calculated ε∞, and HISS is a double range-separated hybrid. An even number of electrons was relaxed without spin, and then tested for a lower magnetic state in r²SCAN, but not in the hybrids. \"HSE06, relaxed\" is no single point, but has each structure converged again in HSE06. At each charge DFT relaxed starting structures about the site. Where a first round of those gave a form of the wanted sort, with an even number of electrons, a learned potential proposed more. The lowest form of that sort was taken, which needn't be the lowest in the cell. Where hops were searched, it then settled, step by step, into any lower minimum that it reaches with its charge kept, either over less than 0.2 eV or, if that minimum is no hop away, by a way no higher than its lowest hop. The film wasn't annealed about it. Only the ion Cl⁻ was searched, between the film's atoms or in the place of an O that it pushes out. The first starts lay within about 3.5 Å of the chosen O, and were followed wherever they relaxed to. A hop moves the defect by over 1.5 Å, or changes which anions are bonded to each other. It keeps its charge all the way, and in r²SCAN has a barrier back of at least 0.15 eV. Ways on which the charge leaves for a band weren't aimed at, and don't count. A move of under 2.5 Å counts only if the ion both loses a metal and gains one. Changing places with an O was hardly searched. A hop may only cross the void that it's in, and leaving that can take several times as much, so the lowest doesn't show how mobile it is. A hop's barrier is r²SCAN's highest saddle over the start, with no zero-point energy or correction for images. Where it has several, those within 0.1 eV of that one were tested too, and some lower ones, as where its prefactor is large. Its rate adds the waiting time over any of them that lengthens the wait by a quarter or more in some method. An untested one may still be the slowest. A rate is along that one way, and counts no time in any minimum but the start. A hop's end may fall further. A single hop may be undone, so these aren't the activation energies of diffusion. Climbing-image nudged elastic bands (NEBs) ran towards the likeliest neighbouring minima. A saddle was sought at each hump, and any that converged was relaxed down both sides, until saddles, or NEBs with no hump, joined the two ends, or a few rounds had run. The lowest hops found are given, with each sort of end in turn. Rates are from harmonic transition-state theory with quantum modes and no thermal expansion, times Skodje and Truhlar's tunnelling factor for a parabolic barrier. A prefactor is one saddle's rate divided by exp(−barrier/kT), so it includes the zero-point energy, which the barrier leaves out. Every method's rate has r²SCAN's prefactor, in which any other mode within 15 cm⁻¹ of zero counts as 15. The modes are the whole cell's, at the lower cutoff. Structures and charges are r²SCAN's. A way that was still unjoined after a few rounds of NEBs was dropped, unless those put it under every joined hop, in which case more were run. In, Ga and Zn count as bonded to O, F or N within 2.65, 2.35 and 2.5 Å, and to Cl within 0.35 more. Two anions are bonded within 2.1 Å, or 2.3 with Cl. A metal's count of O leaves out an added O₂. Its bond to O is broken or made if it passes that length by 0.15 Å on both sides.", "film's_making": "The film is modelled by 8 cubic, periodic and stoichiometric cells of 174 atoms, with no surface and no hydrogen of their own. A learned potential cooled each from a melt, at 10 K/ps from 1,900 to 700 K, at no pressure. r²SCAN relaxed the cells to zero pressure, though a cube keeps a shear stress of about 1 GPa, and aged them: it put a vacancy (neutral, and +2) or a proton at each O, or a hydride beside each metal atom, relaxed, undid that and relaxed again, and kept any form that was over 0.04 eV lower with no O–O or metal–metal bond. A wider search can still find lower ones. A sputtered or ALD film isn't made so, and its structure may differ.", "known_errors": "At 14 sites of seven such defects in two compositions, r²SCAN's search was repeated with about twice the starts and paths. Two, of F and Cl in an O's place, found lower starts and hadn't ended. Of the others' 14 lowest barriers, eight stayed within 0.05 eV, and six fell, by 3 to 23%, so a lower hop is often missed. Converged again in cells four times as large, in r²SCAN at the lower cutoff, 13 barriers moved by 0.06 eV (root mean square; 4% of their mean), and one of them by about 20%. Another, which moves 26 atoms, didn't converge there. At the same structures, 94 r²SCAN barriers, none of them O₂'s, differed in VASP by 0.05 eV (root mean square; 4% of their mean), and the oxide ion's by 9%. Against the RPA at the same structures, 131 barriers of F, Cl, N₂ and the oxide ion differed by 8% in r²SCAN, 4% in HSE06, 5% in DD-PBE0 and 14% in HISS (root mean squares, over their mean of 1.3 eV). These defects' prefactors weren't tested, and nor was the harmonic approximation.", "lab_check": "We know of no measured barrier or rate that is surely this defect's, so these values are unchecked.", "cell": {"atoms": "In12 Ga48 Zn12 O102", "side_Å": 12.8, "film's_density_g/cm³": 5.53}, "site": "cell 8, site 91, an O that was chosen at random, apart from its cell's others", "charges": [{"charge": "−1", "start": {"it_is": "a chloride ion", "its_anions": [{"atom": "Cl", "its_metals_(and_how_many_O_each_has)": "In at 2.53 Å (5 O), In at 2.56 Å (4 O), Ga at 2.66 Å (4 O)", "Bader_charge_e": -0.67}]}, "search": "21 relaxations at neighbouring places, 34 NEBs and 23 saddles, some of which may be the same", "hops": [{"hop": "Cl moves to another place", "its_move_Å": 1.65, "its_metals": {"kept": "Ga", "lost": "In2", "gained": "InZn"}, "saddles_on_the_way": 3, "film's_change": {"furthest_move": "O by 3.53 Å", "move_over_0.5_Å": "10 O, 1 Cl, 6 Ga and 1 Zn", "bonds_broken": "3 In–O, 6 Ga–O and 2 Zn–O", "bonds_made": "5 In–O, 4 Ga–O and 1 Zn–O"}, "saddle": {"its_unstable_mode_moves_most": "O", "its_anions": [{"atom": "Cl", "its_metals_(and_how_many_O_each_has)": "Ga at 2.26 Å (3 O), In at 2.53 Å (5 O), Zn at 2.85 Å (4 O)", "Bader_charge_e": -0.64}], "moving_O's_metals": "Ga at 1.82 Å (3 O), Ga at 2.00 Å (5 O), In at 2.19 Å (6 O)", "atoms_within_3.5_Å_of_the_moving_O_xyz": "O 0.00 0.00 0.00; Ga -1.38 -0.01 -1.18; Ga 1.09 0.81 1.47; In -0.70 -1.76 1.09; O 0.00 -0.21 2.56; O -1.80 -1.76 -0.84; O 1.88 1.88 0.13; Ga 1.81 -1.47 -1.83; O 1.52 -2.53 -0.29; O 2.67 -0.27 1.48; O -1.27 0.80 -2.73; Zn -1.65 2.56 1.31; Cl -3.25 0.68 -0.10; Ga 1.01 3.10 -0.95; Ga 2.42 -2.10 1.24; O 3.23 -0.35 -1.29", "imaginary_wavenumber_cm⁻¹": 66}, "end": {"it_is": "a chloride ion", "its_anions": [{"atom": "Cl", "its_metals_(and_how_many_O_each_has)": "Ga at 2.29 Å (3 O), In at 2.54 Å (5 O), Zn at 2.57 Å (4 O)", "Bader_charge_e": -0.63}]}, "end_over_the_start_eV": {"r²SCAN": 1.3, "HSE06": 1.3, "DD-PBE0": 1.3, "HISS": 1.31, "HSE06, relaxed": 1.29}, "barrier_eV": {"r²SCAN": 1.63, "HSE06": 1.67, "DD-PBE0": 1.68, "HISS": 1.72, "HSE06, relaxed": 1.66}, "barrier's_range_across_methods": {"eV": 0.08, "percent_of_their_mean": 5}, "zero-point_change_eV": 0.03, "rates": {"100 °C": {"prefactor_THz": 1.7, "log10_of_the_rate_per_second": {"r²SCAN": -9.8, "HSE06": -10.3, "DD-PBE0": -10.4, "HISS": -10.9, "HSE06, relaxed": -10.2}, "range_in_decades": 1.1}, "250 °C": {"prefactor_THz": 2.2, "log10_of_the_rate_per_second": {"r²SCAN": -3.4, "HSE06": -3.7, "DD-PBE0": -3.8, "HISS": -4.2, "HSE06, relaxed": -3.6}, "range_in_decades": 0.8}, "400 °C": {"prefactor_THz": 2.4, "log10_of_the_rate_per_second": {"r²SCAN": 0.2, "HSE06": -0.1, "DD-PBE0": -0.2, "HISS": -0.5, "HSE06, relaxed": 0.0}, "range_in_decades": 0.6}}, "notes": ["Much of the cell rearranges on the way, so its barrier and prefactor may depend strongly on the cell's size."]}, {"hop": "Cl moves to another place", "its_move_Å": 3.34, "its_metals": {"kept": "Ga", "lost": "In2", "gained": "InZn"}, "saddles_on_the_way": 1, "film's_change": {"furthest_move": "Cl by 3.34 Å", "move_over_0.5_Å": "1 Cl and 6 O", "bonds_broken": "1 Ga–O and 2 Zn–O", "bonds_made": "2 Ga–O"}, "saddle": {"its_unstable_mode_moves_most": "Cl", "its_anions": [{"atom": "Cl", "its_metals_(and_how_many_O_each_has)": "Zn at 2.20 Å (3 O), Ga at 2.43 Å (5 O), In at 2.88 Å (6 O)", "Bader_charge_e": -0.68}], "atoms_within_3.5_Å_of_the_moving_Cl_xyz": "Cl 0.00 0.00 0.00; Zn 0.03 1.63 1.47; Ga -0.72 -1.17 -2.01; O 0.07 -2.55 -1.00; O -1.72 0.45 -2.24; In 1.08 -2.50 0.94; O 1.68 -0.86 2.22; O -0.68 0.53 2.88; O 0.53 -0.20 -3.00; In -2.55 1.62 -0.81; O 1.52 2.89 -0.20; O -1.07 3.09 0.87", "imaginary_wavenumber_cm⁻¹": 79}, "end": {"it_is": "a chloride ion", "its_anions": [{"atom": "Cl", "its_metals_(and_how_many_O_each_has)": "Zn at 2.25 Å (3 O), Ga at 2.50 Å (4 O), In at 2.86 Å (6 O)", "Bader_charge_e": -0.66}]}, "end_over_the_start_eV": {"r²SCAN": 1.58, "HSE06": 1.61, "DD-PBE0": 1.62, "HISS": 1.69, "HSE06, relaxed": 1.6}, "barrier_eV": {"r²SCAN": 1.87, "HSE06": 1.89, "DD-PBE0": 1.9, "HISS": 1.96, "HSE06, relaxed": 1.89}, "barrier's_range_across_methods": {"eV": 0.09, "percent_of_their_mean": 5}, "zero-point_change_eV": 0.01, "rates": {"100 °C": {"prefactor_THz": 6.7, "log10_of_the_rate_per_second": {"r²SCAN": -12.5, "HSE06": -12.7, "DD-PBE0": -12.8, "HISS": -13.7, "HSE06, relaxed": -12.7}, "range_in_decades": 1.2}, "250 °C": {"prefactor_THz": 7.2, "log10_of_the_rate_per_second": {"r²SCAN": -5.2, "HSE06": -5.4, "DD-PBE0": -5.4, "HISS": -6.0, "HSE06, relaxed": -5.4}, "range_in_decades": 0.9}, "400 °C": {"prefactor_THz": 7.5, "log10_of_the_rate_per_second": {"r²SCAN": -1.2, "HSE06": -1.3, "DD-PBE0": -1.3, "HISS": -1.8, "HSE06, relaxed": -1.3}, "range_in_decades": 0.7}}}], "barriers_of_the_other_hops_that_were_found,_in_r²SCAN_at_the_lower_cutoff_eV": [2.03, 2.44, 2.58, 2.66], "notes": ["r²SCAN's search also met a minimum 0.51 eV under the start, with the defect 1.7 Å away and 15 of the atoms moved by over 0.5 Å. That may be a gain of the film's own."]}], "note_on_the_runs": "A run of rough relaxations has up to four, with the time of all and the steps of the longest.", "run_times": ["rough r²SCAN relaxations of a search, in our DFT code, 6 runs (175 atoms): 161 to 862 s each on 4 vCPUs (AMD EPYC, Intel Xeon).", "rough r²SCAN bands, with their saddles and descents, in our DFT code, 34 runs (175 atoms): 280 to 3,279 s each on 4 vCPUs (AMD EPYC, AMD EPYC 9755, Intel Xeon).", "r²SCAN saddle search and single point, in our DFT code, 2 runs (175 atoms): 276 to 340 s each on 8 vCPUs (AMD EPYC, Intel Xeon).", "single points in HSE06, DD-PBE0, HISS, with the search for lower states, in our DFT code, 4 runs (175 atoms): 40 s each on one H100.", "HSE06 saddle search and single point, in our DFT code, 2 runs (175 atoms): 28 to 29 s each on one H100.", "r²SCAN relaxation and single point, in our DFT code, 2 runs (175 atoms): 232 to 286 s each on 8 vCPUs (AMD EPYC).", "HSE06 relaxation and single point, in our DFT code, 2 runs (175 atoms): 23 to 24 s each on one H100.", "the whole cell's rough r²SCAN force constants, by finite differences, in our DFT code, 4 runs (175 atoms): 185 to 189 s each on one H100.", "single points in r²SCAN, HSE06, DD-PBE0, HISS, with the search for lower states, in our DFT code, 2 runs (175 atoms): 47 to 62 s each on one H100."]}